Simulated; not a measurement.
{"formula": "Ni3Rh3Se8", "space_group": "R-3m", "property": "Bader charges", "method": {"name": "r²SCAN, with Bader's analysis of the density", "program": "our DFT code", "known_error": "In our tests on over 100 crystals, our DFT code's and VASP's mean charges of an element differed by 0.01 e in the median, and by about 0.3 e at most, in perchlorates, where our DFT code's match a calculation with all the electrons."}, "notes": ["Sites are numbered by element in the order of the structure's list, and are given only where an element's atoms differ by 0.05 e or more.", "A Bader charge is not an oxidation state: in a salt it's usually smaller, and in an alloy it also counts how the atoms share the space.", "Our own script averages the atoms' charges, and gives any maximum of the density on a bond between two like atoms of a non-metal or metalloid to those atoms.", "Electrons between the atoms, as in an electride, count as an atom's unless the density has a maximum there.", "The remaining notes are on the crystal's structure and ground state.", "Without a U, r²SCAN can turn an insulating sulfide or selenide with moments into a metal, as r²SCAN did GaV₄S₈ in our tests, though most such metals had no gap in HSE06 either."], "caution": "The crystal's structure or ground state is in some doubt; see the notes after the results.", "values": {"mean_charges_e": {"Ni": 0.43, "Rh": 0.32, "Se": -0.28}, "charges_of_unlike_sites_e": {"Ni1": 0.52, "Ni2": 0.38}, "mean_basin_volumes_Å3": {"Ni": 13.1, "Rh": 15.0, "Se": 21.7}}, "structure": {"cell": {"a": 7.161, "c": 17.447}, "sites": [["Ni", "3a", 0, 0, 0], ["Ni", "6c", 0, 0, 0.3754], ["Rh", "9d", 0.5, 0, 0.5], ["Se", "6c", 0, 0, 0.244], ["Se", "18h", 0.1576, 0.8424, 0.0834]], "relaxed_in": "r²SCAN", "starting_structure": "a guess, made by putting other elements into another crystal's structure, and relaxing or resizing it with learned potentials"}, "ground_state": {"method": "r²SCAN", "program": "our DFT code", "energy_above_hull_meV_per_atom": 0, "magnetic_order": "antiferromagnetic", "kind_of_order_is_decided_in_this_method": false}, "notes_on_the_results": {"notes": ["The remaining notes are on the crystal's structure and ground state.", "The magnetic order is undecided, since the lowest states are too close to rank with confidence. Only some starts reach its moments, and DFT often gives such a metal moments that the real one lacks, so this one's may not be real."]}, "run_times": {"this_property": ["Our DFT code, r²SCAN single point with Bader charges (28 atoms, 242 k-points, spin-polarised): 4.5 min on 16 vCPUs (Intel Xeon)."]}}